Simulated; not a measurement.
{"reaction": "Ti(N(CH3)2)4 + Si(NH2)4 → Ti(NHSi(NH2)3)(N(CH3)2)3 + HN(CH3)2", "site": "Si(NH2)4 stands for an amino group. The surface is silicon nitride.", "what": "Exchange. It breaks Ti–N and H–N, and makes Ti–N and H–N.", "about": "In area-selective deposition, unwanted growth often starts at a few sites or flaws of the surface that should stay bare. This is one first reaction at such a site, of a precursor, a fragment of one, an inhibitor, a co-reactant or a by-product. The second reactant is a small molecule that stands for one site of a surface, and its other groups only cap the bonds that would go on into the solid. It's free in the gas, so it lacks the solid's stiffness, crowding and neighbouring sites, and a cap that bends round and binds can set a value or a trend. Each molecule is taken as a monomer, though some dimerise, as many of Al's do. The entropies and rates are those of two free molecules, so they don't give a chance of sticking to a surface. The reaction was listed by rule, so the same pair may react faster in another way, and its molecules may never have been made. A complex may be held by a cap, and needn't be the lowest. Formulas show which atoms were joined at the start, and no multiple bonds.", "method": {"program": "PySCF 2.15.1, in Gaussian basis sets with density fitting. Elements beyond Kr have scalar-relativistic core potentials, and lighter ones no relativity.", "search": "The learned potential OrbMol-v2 searched each molecule's shapes, conformers and spins. It sought the path from random guesses with the bonds half made, and by drawing the free molecules together, and followed each saddle down on both sides. Isomers of one complex are taken to interconvert freely.", "structures": "The lowest few forms of each molecule and the lowest path's saddles were relaxed in ωB97X-D3(BJ), in def2-TZVP with def2-SVP on C and H. So were that path's intermediates, and the reactants' complex and the deepest one where the potential binds them by over 34 kJ/mol, in one whole spin. That functional also gave the harmonic vibrations (by finite differences), the dipoles, the Mayer bond orders and the Hirshfeld charges, whose free atoms are spherical, spin-restricted Hartree–Fock ones.", "energies": "Single points on those structures in def2-TZVPD, with no counterpoise correction. ωB97M-V is the main method, and each molecule has the spin that is lowest in it. Open shells are unrestricted, and so is a singlet saddle, pair's complex or molecule with a partly filled d shell, where ωB97X-D3(BJ) finds that lower. Those states were tested for stability only in that functional, from which the others start. The d⁰ molecules of Cr, Ru and Os were tested too, unless a doubt says otherwise, but are taken as open shells only where all four functionals prefer that by 8 kJ/mol or more, since exact exchange favours it. Other singlet molecules are restricted and untested. r²SCAN has no exact exchange, and usually puts barriers too low. Spin–orbit coupling is left out, but for the levels of free O, OH and halogen atoms, which are from separate first-order PBE0 runs in our DFT code.", "thermal_terms": "Ideal gases at 1 bar, of rigid rotors with unscaled harmonic vibrations, each in one conformer. The entropy of modes under about 100 cm⁻¹ is damped by Grimme's formula. All the methods share these terms.", "rates": "Transition-state theory from the free reactants over each saddle, with Eckart's tunnelling. That is in series with their meeting, as hard spheres 5 Å across, and with the products' parting, by detailed balance with such a meeting (or for a single product, with its falling apart at kT/h). They're forward rates, in the limit of high pressure, with any complex in a steady state. An error of 10 kJ/mol changes one eightfold at 300 °C. The shared entropies' error can be tenfold too, and isn't in the spread."}, "known_errors": ["Against measurements on small molecules, ωB97M-V missed three of our five marks. Its reaction enthalpies are off by 7 kJ/mol on average (8%) in 27 cases with no transition metal, which passed, and by 20 (24%) in 14 with one, which missed. Its 16 rates of abstraction are off threefold on average, which passed. Its 12 other rates are off twentyfold, and their changes between like cases by 106%, which missed. The worst are its only two of transition metals: Ti(NMe2)4 with NH3 is ten million times too slow, for no known reason, and Fe(CO)4 with H2, which changes spin, 20,000 times too fast. Its 20 activation energies are off by 7 kJ/mol (42%), which missed. In that order CCSD(T), which lacks that Ti case, is off by 6%, 16%, elevenfold, eightfold and 21%. Four more cases have no calculated rate. Nearly all the rates are of silanes and germanes, and none is of Mo, W, Ru, Rh or Ir, nor of an exchange between centres, a silylation, an addition to an oxo or a transfer of O.", "In 47 random cases with a rate, most of them small, a separate search from other random starts gave one over ten times higher in 1 (2%), by 300,000 times, and over ten times lower in 2.", "DFT refines only the potential's lowest saddle for a stage, unless that fails. ", "No site's model was checked against a measurement on a surface. So a small difference between two sites may be chance."], "molecules": {"Ti(N(CH3)2)4": {"spin": "singlet", "reacting_bonds": ["Ti–N 1.90 Å, order 0.96"], "dipole_D": 0.0, "symmetry_number": 2}, "Si(NH2)4": {"spin": "singlet", "reacting_bonds": ["H–N 1.01 Å, order 0.95"], "dipole_D": 0.01, "symmetry_number": 4}, "Ti(NHSi(NH2)3)(N(CH3)2)3": {"spin": "singlet", "reacting_bonds": ["Ti–N 1.96 Å, order 0.89"], "dipole_D": 2.09, "symmetry_number": 1}, "HN(CH3)2": {"spin": "singlet", "reacting_bonds": ["H–N 1.01 Å, order 0.98"], "dipole_D": 1.07, "symmetry_number": 1}}, "reaction_enthalpy_at_298_K_kJ_mol": {"ωB97M-V": -9.6, "PW6B95-D3(BJ)": -14.0, "PBE0-D3(BJ)": -9.8, "r²SCAN-D4": -6.4, "range": "7.6 kJ/mol, 76% of their mean size", "signs": "agree"}, "of_which_zero_point_kJ_mol": 3.8, "reaction_entropy_at_298_K_J_mol_K": -3.5, "ωB97M-V_reaction_free_energy_at_1_bar_kJ_mol": {"100 °C": -8.2, "200 °C": -7.6, "300 °C": -6.9, "400 °C": -6.1}, "paths": [{"whole_spin": "singlet", "tries": 224, "path": "The lowest found. A lower one may exist.", "stages": [{"saddle_between": "the reactants' complex and the products' complex, by descents on the potential, whose saddle is like this one", "imaginary_mode_cm-1": "1229i", "enthalpy_over_the_free_reactants_at_298_K_kJ_mol": {"ωB97M-V": 32.4, "PW6B95-D3(BJ)": 22.8, "PBE0-D3(BJ)": 29.6, "r²SCAN-D4": 26.6, "range": "9.6 kJ/mol, 34% of their mean size", "signs": "agree"}, "of_which_zero_point_kJ_mol": 3.2, "entropy_at_298_K_J_mol_K": -227.9, "parting": ["Ti–N 2.24 Å, order 0.48", "H–N 1.23 Å, order 0.48"], "forming": ["Ti–N 2.29 Å, order 0.45", "H–N 1.36 Å, order 0.37"], "other_bonds_between_the_two": ["Ti–N 2.31 Å, order 0.45"], "charge_on_the_first_reactants_atoms_e": -0.13, "structure_Å": "Ti 0.00 0.00 0.00; C -1.58 -2.55 -0.20; H -1.45 -3.35 -0.96; H -2.31 -1.83 -0.60; H -2.02 -3.02 0.70; N -0.33 -1.89 0.10; C 0.69 -2.86 0.45; H 0.85 -3.59 -0.36; H 0.40 -3.44 1.35; H 1.64 -2.36 0.67; C -0.88 2.06 2.07; H -1.39 2.97 1.69; H -1.24 1.90 3.10; H 0.19 2.27 2.13; N -1.15 0.91 1.24; C -2.52 0.46 1.40; H -3.23 1.28 1.20; H -2.71 0.10 2.43; H -2.75 -0.35 0.71; C -1.16 -0.54 -2.73; H -0.76 -0.06 -3.65; H -2.21 -0.84 -2.97; H -0.60 -1.47 -2.56; N -1.11 0.32 -1.57; C -1.96 1.48 -1.74; H -3.02 1.19 -1.85; H -1.70 2.07 -2.64; H -1.87 2.15 -0.87; C 3.09 -0.26 1.30; H 3.50 0.25 0.41; H 3.69 0.09 2.16; H 3.31 -1.34 1.19; N 1.68 0.03 1.48; C 1.27 -0.37 2.81; H 1.42 -1.46 2.97; H 0.20 -0.17 2.96; H 1.84 0.16 3.60; N 1.26 1.91 -0.12; H 0.86 2.83 0.02; H 1.55 1.25 0.88; Si 1.99 1.51 -1.60; N 1.74 -0.25 -1.49; H 1.43 -0.68 -2.35; H 2.50 -0.79 -1.11; N 3.62 2.02 -1.69; H 4.21 1.88 -2.49; H 4.13 2.30 -0.87; N 1.28 2.00 -3.08; H 1.58 2.87 -3.49; H 0.30 1.82 -3.24"}], "lowest_complexes_found": [{"what": "the products' complex", "enthalpy_over_the_free_reactants_at_298_K_kJ_mol": {"ωB97M-V": -46.7, "PW6B95-D3(BJ)": -45.0, "PBE0-D3(BJ)": -42.6, "r²SCAN-D4": -40.9, "range": "5.8 kJ/mol, 13% of their mean size", "signs": "agree"}, "entropy_at_298_K_J_mol_K": -202.5, "parting": ["Ti–N 2.38 Å, order 0.30", "H–N 2.78 Å, order 0.00"], "forming": ["Ti–N 1.97 Å, order 0.95", "H–N 1.02 Å, order 0.92"], "charge_on_the_first_reactants_atoms_e": 0.1}]}], "rates": {"°C": [100, 200, 300, 400], "log10_rate_constant_cm3_per_molecule_and_s": {"ωB97M-V": [-22.3, -21.2, -20.4, -19.8], "PW6B95-D3(BJ)": [-20.9, -20.1, -19.5, -19.0], "PBE0-D3(BJ)": [-21.9, -20.9, -20.1, -19.6], "r²SCAN-D4": [-21.5, -20.5, -19.9, -19.3], "range": [1.4, 1.1, 0.9, 0.8]}, "ωB97M-V_log10_chance_per_collision": [-12.7, -11.7, -10.9, -10.4], "ωB97M-V_limited_at_300_°C_by": "a saddle", "ωB97M-V_tunnelling_factor_at_the_highest_saddle": [2.9, 1.9, 1.6, 1.4]}, "doubts": ["Some of these results are doubtful; see the notes after them."], "notes_on_the_results": {"doubts": ["In the product the new group has bent back and binds the metal again (Ti–N 2.43 Å, order 0.29), which lowers its enthalpy and entropy. A surface may not allow that, unless it's by a neighbouring group of the site itself.", "The highest saddle is also held by another of the model's groups (Ti–N 2.31 Å, order 0.45). Unless that is a neighbouring group of the site itself, a surface may not offer it, so the saddle may lie too low."]}, "run_times": ["search over shapes, conformers and spins, with the learned potential OrbMol-v2, 2 runs (37 to 40 atoms): 112 to 228 s each on 16 vCPUs (AMD EPYC, Intel Xeon).", "ωB97X-D3(BJ) relaxations and vibrations, and single points in four functionals, in PySCF (37 atoms): 5,897 s on 16 vCPUs (Intel Xeon).", "search over shapes, conformers and spins, with the learned potential OrbMol-v2, 2 runs (10 to 13 atoms): 25 to 44 s each on 4 vCPUs (AMD EPYC).", "ωB97X-D3(BJ) relaxations and vibrations, and single points in four functionals, in PySCF (13 atoms): 249 s on 8 vCPUs (AMD EPYC).", "ωB97X-D3(BJ) relaxations and vibrations, and single points in four functionals, in PySCF (40 atoms): 6,652 s on 32 vCPUs (AMD EPYC).", "ωB97X-D3(BJ) relaxations and vibrations, and single points in four functionals, in PySCF (10 atoms): 95 s on 4 vCPUs (AMD EPYC).", "search for a reaction's path, with the learned potential OrbMol-v2 (50 atoms): 3,741 s on 16 vCPUs (AMD EPYC).", "ωB97X-D3(BJ) saddle search and vibrations, and single points in four functionals, in PySCF (50 atoms): 14,234 s on 32 vCPUs (AMD EPYC).", "ωB97X-D3(BJ) relaxation of a complex, its vibrations, and single points in four functionals, in PySCF (50 atoms): 17,664 s on 32 vCPUs (AMD EPYC).", "search for a reaction's path, with the learned potential OrbMol-v2 (50 atoms): 2,448 s on 32 vCPUs (AMD EPYC)."]}